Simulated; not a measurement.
{"series": "The 180° wall on (100), with the tetragonal pattern kept and the polar layers in register, moving so that each oxygen stays within its own tetrahedron of cations, with a vacancy of O, neutral, at (0.25, 0.75, 0.25) of the non-polar parent's cell, in a supercell of 192 sites", "what_changes": "the crystal", "about": "These values are gathered from the members' own records, and the series may have further members that aren't given here. A pair of members is compared in the methods that have both. The methods disagree on it if two put it in opposite orders, each by more than any stated margin, and it's otherwise too close to tell if one is within that margin. Signs are counted likewise. A percentage is null where the mean size is within the margin. Agreement between methods doesn't show that they're right.", "quantities": [{"quantity": "the defect's binding energy to the wall, in eV", "methods_and_checks": ["Plane-wave PAW DFT at 0 K in the DFT code. The structures are r²SCAN+rVV10's, and the other methods are single points on those, scaled to their own lattices. No measured binding energy was found. In cells of 1.5 to 2.25 times the area, those of 54 cases in wurtzites changed on average by 7% of their mean size (one more took another form), three in PbTiO₃ by 27% and nine in HfO₂ by 23%."], "members": [{"member": "HfO₂", "note": "A free wall's step shifts one domain by 0.7 Å against the other. The fixed cell hinders that, which favours places midway through a step. The clean barrier in this cell is 12% below that of the same wall in its narrowest cell, for equal areas.", "r²SCAN+rVV10": 0.116, "r²SCAN": 0.109, "PBEsol": 0.084, "LDA": 0.081, "HSE06": 0.098}, {"member": "Hf₀.₅Zr₀.₅O₂ (ordered, in planes that alternate along c)", "note": "From 1 of its places all or part of the flat wall leant or moved, as it relaxed or in the search for lower forms. A free wall's step shifts one domain by 0.6 Å against the other. The fixed cell hinders that, which favours places midway through a step. The clean barrier in this cell is 11% below that of the same wall in its narrowest cell, for equal areas.", "r²SCAN+rVV10": 0.135, "r²SCAN": 0.133, "PBEsol": 0.082, "LDA": 0.081, "HSE06": 0.133}, {"member": "ZrO₂", "note": "At 1 of its places the flat wall was no minimum, and all or part of it moved with no barrier. A free wall's step shifts one domain by 0.6 Å against the other. The fixed cell hinders that, which favours places midway through a step. The clean barrier in this cell is 16% below that of the same wall in its narrowest cell, for equal areas.", "r²SCAN+rVV10": 0.182, "r²SCAN": 0.155, "PBEsol": 0.117, "LDA": 0.14, "HSE06": 0.128}], "agreement": {"margin": 0.02, "all methods": {"on_each_member's_sign": {"agree": 3, "disagree": 0}, "on_each_pair's_order": {"agree": 1, "disagree": 0, "too_close_to_tell": 2}}, "r²SCAN against r²SCAN+rVV10": {"on_each_member's_sign": {"agree": 3, "disagree": 0}, "on_each_pair's_order": {"agree": 2, "disagree": 0, "too_close_to_tell": 1}, "mean_difference": -0.012, "mean_absolute_difference_as_percent_of_the_mean_size": 8.3, "mean_absolute_difference_in_changes_between_members_as_percent_of_their_mean_size": 37.9}, "PBEsol against r²SCAN+rVV10": {"on_each_member's_sign": {"agree": 3, "disagree": 0}, "on_each_pair's_order": {"agree": 2, "disagree": 0, "too_close_to_tell": 1}, "mean_difference": -0.05, "mean_absolute_difference_as_percent_of_the_mean_size": 34.6, "mean_absolute_difference_in_changes_between_members_as_percent_of_their_mean_size": 50.0}, "LDA against r²SCAN+rVV10": {"on_each_member's_sign": {"agree": 3, "disagree": 0}, "on_each_pair's_order": {"agree": 2, "disagree": 0, "too_close_to_tell": 1}, "mean_difference": -0.0437, "mean_absolute_difference_as_percent_of_the_mean_size": 30.3, "mean_absolute_difference_in_changes_between_members_as_percent_of_their_mean_size": 28.8}, "HSE06 against r²SCAN+rVV10": {"on_each_member's_sign": {"agree": 3, "disagree": 0}, "on_each_pair's_order": {"agree": 1, "disagree": 0, "too_close_to_tell": 2}, "mean_difference": -0.0247, "mean_absolute_difference_as_percent_of_the_mean_size": 17.1, "mean_absolute_difference_in_changes_between_members_as_percent_of_their_mean_size": 78.8}}}, {"quantity": "the barrier of the step through the defect, as the mean of its two directions, less the clean wall's, in eV", "methods_and_checks": ["Plane-wave PAW DFT at 0 K in the DFT code. The structures are r²SCAN+rVV10's, and the other methods are single points on those, scaled to their own lattices. These barriers are for a periodic cell, and none has been checked against a measurement. In AlN eight defects' effects on one changed by 100% of their mean size, on average, in a cell of twice the area."], "members": [{"member": "HfO₂", "note": "A free wall's step shifts one domain by 0.7 Å against the other. The fixed cell hinders that, which favours places midway through a step. The clean barrier in this cell is 12% below that of the same wall in its narrowest cell, for equal areas. Switching carries the defect along, and a wall that leaves it behind wasn't calculated.", "r²SCAN+rVV10": -0.229, "r²SCAN": -0.216, "PBEsol": -0.224, "LDA": -0.239, "HSE06": -0.205}, {"member": "Hf₀.₅Zr₀.₅O₂ (ordered, in planes that alternate along c)", "note": "From 1 of its places all or part of the flat wall leant or moved, as it relaxed or in the search for lower forms. A free wall's step shifts one domain by 0.6 Å against the other. The fixed cell hinders that, which favours places midway through a step. The clean barrier in this cell is 11% below that of the same wall in its narrowest cell, for equal areas. Switching carries the defect along, and a wall that leaves it behind wasn't calculated.", "r²SCAN+rVV10": -0.24, "r²SCAN": -0.229, "PBEsol": -0.233, "LDA": -0.253, "HSE06": -0.218}], "agreement": {"margin": 0.02, "all methods": {"on_each_member's_sign": {"agree": 2, "disagree": 0}, "on_each_pair's_order": {"agree": 0, "disagree": 0, "too_close_to_tell": 1}}, "r²SCAN against r²SCAN+rVV10": {"on_each_member's_sign": {"agree": 2, "disagree": 0}, "on_each_pair's_order": {"agree": 0, "disagree": 0, "too_close_to_tell": 1}, "mean_difference": 0.012, "mean_absolute_difference_as_percent_of_the_mean_size": 5.1, "mean_absolute_difference_in_changes_between_members_as_percent_of_their_mean_size": null}, "PBEsol against r²SCAN+rVV10": {"on_each_member's_sign": {"agree": 2, "disagree": 0}, "on_each_pair's_order": {"agree": 0, "disagree": 0, "too_close_to_tell": 1}, "mean_difference": 0.006, "mean_absolute_difference_as_percent_of_the_mean_size": 2.6, "mean_absolute_difference_in_changes_between_members_as_percent_of_their_mean_size": null}, "LDA against r²SCAN+rVV10": {"on_each_member's_sign": {"agree": 2, "disagree": 0}, "on_each_pair's_order": {"agree": 0, "disagree": 0, "too_close_to_tell": 1}, "mean_difference": -0.0115, "mean_absolute_difference_as_percent_of_the_mean_size": 4.9, "mean_absolute_difference_in_changes_between_members_as_percent_of_their_mean_size": null}, "HSE06 against r²SCAN+rVV10": {"on_each_member's_sign": {"agree": 2, "disagree": 0}, "on_each_pair's_order": {"agree": 0, "disagree": 0, "too_close_to_tell": 1}, "mean_difference": 0.023, "mean_absolute_difference_as_percent_of_the_mean_size": 9.8, "mean_absolute_difference_in_changes_between_members_as_percent_of_their_mean_size": null}}}, {"quantity": "the highest climb to pass the defect, in the harder direction, less the clean wall's barrier, in eV", "methods_and_checks": ["Plane-wave PAW DFT at 0 K in the DFT code. The structures are r²SCAN+rVV10's, and the other methods are single points on those, scaled to their own lattices. These barriers are for a periodic cell, and none has been checked against a measurement. In AlN eight defects' effects on one changed by 100% of their mean size, on average, in a cell of twice the area."], "members": [{"member": "HfO₂", "note": "A free wall's step shifts one domain by 0.7 Å against the other. The fixed cell hinders that, which favours places midway through a step. The clean barrier in this cell is 12% below that of the same wall in its narrowest cell, for equal areas. Switching carries the defect along, and a wall that leaves it behind wasn't calculated.", "r²SCAN+rVV10": 0.138, "r²SCAN": 0.127, "PBEsol": 0.105, "LDA": 0.107, "HSE06": 0.114}, {"member": "Hf₀.₅Zr₀.₅O₂ (ordered, in planes that alternate along c)", "note": "From 1 of its places all or part of the flat wall leant or moved, as it relaxed or in the search for lower forms. A free wall's step shifts one domain by 0.6 Å against the other. The fixed cell hinders that, which favours places midway through a step. The clean barrier in this cell is 11% below that of the same wall in its narrowest cell, for equal areas. Switching carries the defect along, and a wall that leaves it behind wasn't calculated.", "r²SCAN+rVV10": 0.166, "r²SCAN": 0.154, "PBEsol": 0.097, "LDA": 0.096, "HSE06": 0.135}, {"member": "ZrO₂", "note": "At 1 of its places the flat wall was no minimum, and all or part of it moved with no barrier. A free wall's step shifts one domain by 0.6 Å against the other. The fixed cell hinders that, which favours places midway through a step. The clean barrier in this cell is 16% below that of the same wall in its narrowest cell, for equal areas. Switching carries the defect along, and a wall that leaves it behind wasn't calculated.", "r²SCAN+rVV10": 0.197, "r²SCAN": 0.165, "PBEsol": 0.138, "LDA": 0.168, "HSE06": 0.133}], "agreement": {"margin": 0.02, "all methods": {"on_each_member's_sign": {"agree": 3, "disagree": 0}, "on_each_pair's_order": {"agree": 0, "disagree": 0, "too_close_to_tell": 3}}, "r²SCAN against r²SCAN+rVV10": {"on_each_member's_sign": {"agree": 3, "disagree": 0}, "on_each_pair's_order": {"agree": 2, "disagree": 0, "too_close_to_tell": 1}, "mean_difference": -0.0183, "mean_absolute_difference_as_percent_of_the_mean_size": 11.0, "mean_absolute_difference_in_changes_between_members_as_percent_of_their_mean_size": 35.6}, "PBEsol against r²SCAN+rVV10": {"on_each_member's_sign": {"agree": 3, "disagree": 0}, "on_each_pair's_order": {"agree": 2, "disagree": 0, "too_close_to_tell": 1}, "mean_difference": -0.0537, "mean_absolute_difference_as_percent_of_the_mean_size": 32.1, "mean_absolute_difference_in_changes_between_members_as_percent_of_their_mean_size": 61.0}, "LDA against r²SCAN+rVV10": {"on_each_member's_sign": {"agree": 3, "disagree": 0}, "on_each_pair's_order": {"agree": 2, "disagree": 0, "too_close_to_tell": 1}, "mean_difference": -0.0433, "mean_absolute_difference_as_percent_of_the_mean_size": 25.9, "mean_absolute_difference_in_changes_between_members_as_percent_of_their_mean_size": 69.5}, "HSE06 against r²SCAN+rVV10": {"on_each_member's_sign": {"agree": 3, "disagree": 0}, "on_each_pair's_order": {"agree": 1, "disagree": 0, "too_close_to_tell": 2}, "mean_difference": -0.0397, "mean_absolute_difference_as_percent_of_the_mean_size": 23.8, "mean_absolute_difference_in_changes_between_members_as_percent_of_their_mean_size": 67.8}}}]}